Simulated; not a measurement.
{"series": "added HX (0.8 per nm², or 1/9 for each (1×1) cell of the unreconstructed face), on bare hexagonal La₂O₃(0001)", "what_changes": "the halogen X", "about": "These values are gathered from the members' own records, and the series may have further members that aren't given here. A pair of members is compared in the methods that have both. The methods disagree on it if two put it in opposite orders, each by more than any stated margin, and it's otherwise too close to tell if one is within that margin. Signs are counted likewise. A percentage is null where the mean size is within the margin. Agreement between methods doesn't show that they're right.", "quantities": [{"quantity": "the mean energy of HX(g) → HX(surface, split or whole), in eV", "methods_and_checks": ["r²SCAN+rVV10, on the lowest structures that a search on learned potentials and DFT's relaxations found. A mean or a change counts from the starting surface. RPBE, rev-vdW-DF2 and HSE06 are single points on the r²SCAN+rVV10 structures and lattice, and of those only rev-vdW-DF2 has dispersion. The cell keeps the untreated lattice, so a modified layer can be strained. Energies have no zero-point, thermal or spin–orbit terms, and none is a barrier. These values haven't been checked against measurements."], "members": [{"member": "F", "note": "Back bonds broken in the cell: 3. Added atoms that lie beneath a neighbour, other than H on N, O or a halogen: 0. Still whole: 0 of the 1 HF. New bonds among the surface's own atoms: 3 La–O.", "r²SCAN+rVV10": -1.7, "RPBE": -1.22, "rev-vdW-DF2": -1.51, "HSE06": -1.58}, {"member": "Cl", "note": "The added atoms lie on the surface, and break none of its back bonds. Still whole: 0 of the 1 HCl. New bonds among the surface's own atoms: 1 La–O.", "r²SCAN+rVV10": -1.98, "RPBE": -1.25, "rev-vdW-DF2": -1.71, "HSE06": -1.81}, {"member": "Br", "note": "The added atoms lie on the surface, and break none of its back bonds. Still whole: 0 of the 1 HBr. New bonds among the surface's own atoms: 2 La–O.", "r²SCAN+rVV10": -2.1, "RPBE": -1.22, "rev-vdW-DF2": -1.78, "HSE06": -1.89}], "agreement": {"margin": 0.03, "all methods": {"on_each_member's_sign": {"agree": 3, "disagree": 0}, "on_each_pair's_order": {"agree": 0, "disagree": 0, "too_close_to_tell": 3}}, "RPBE against r²SCAN+rVV10": {"on_each_member's_sign": {"agree": 3, "disagree": 0}, "on_each_pair's_order": {"agree": 0, "disagree": 0, "too_close_to_tell": 3}, "mean_difference": 0.697, "mean_absolute_difference_as_percent_of_the_mean_size": 36.2, "mean_absolute_difference_in_changes_between_members_as_percent_of_their_mean_size": 100.0}, "rev-vdW-DF2 against r²SCAN+rVV10": {"on_each_member's_sign": {"agree": 3, "disagree": 0}, "on_each_pair's_order": {"agree": 3, "disagree": 0}, "mean_difference": 0.26, "mean_absolute_difference_as_percent_of_the_mean_size": 13.5, "mean_absolute_difference_in_changes_between_members_as_percent_of_their_mean_size": 32.5}, "HSE06 against r²SCAN+rVV10": {"on_each_member's_sign": {"agree": 3, "disagree": 0}, "on_each_pair's_order": {"agree": 3, "disagree": 0}, "mean_difference": 0.167, "mean_absolute_difference_as_percent_of_the_mean_size": 8.7, "mean_absolute_difference_in_changes_between_members_as_percent_of_their_mean_size": 22.5}}}, {"quantity": "the rise of the vacuum level over the slab's inside, in eV", "methods_and_checks": [{"for": ["F"], "about": "r²SCAN+rVV10, on the lowest structures that a search on learned potentials and DFT's relaxations found. A mean or a change counts from the starting surface. RPBE, rev-vdW-DF2 and HSE06 are single points on the r²SCAN+rVV10 structures and lattice, and of those only rev-vdW-DF2 has dispersion. The cell keeps the untreated lattice, so a modified layer can be strained. Energies have no zero-point, thermal or spin–orbit terms, and none is a barrier. These values haven't been checked against measurements. A rebuilt layer's shift of levels depends on the structure that its search ended in, which all the methods share. In 76 such layers a second search moved it by a mean 22% (0.24 eV) in r²SCAN+rVV10, and by up to 2 eV, with a change of sign. It moved 78 plain overlayers' shifts by a mean 4%, and seven of those by 0.05 to 0.5 eV."}, {"for": ["Cl", "Br"], "about": "r²SCAN+rVV10, on the lowest structures that a search on learned potentials and DFT's relaxations found. A mean or a change counts from the starting surface. RPBE, rev-vdW-DF2 and HSE06 are single points on the r²SCAN+rVV10 structures and lattice, and of those only rev-vdW-DF2 has dispersion. The cell keeps the untreated lattice, so a modified layer can be strained. Energies have no zero-point, thermal or spin–orbit terms, and none is a barrier. These values haven't been checked against measurements."}], "members": [{"member": "F", "r²SCAN+rVV10": -0.03, "RPBE": -0.01, "rev-vdW-DF2": -0.03, "HSE06": -0.02}, {"member": "Cl", "r²SCAN+rVV10": 0.43, "RPBE": 0.44, "rev-vdW-DF2": 0.4, "HSE06": 0.43}, {"member": "Br", "r²SCAN+rVV10": 0.43, "RPBE": 0.44, "rev-vdW-DF2": 0.4, "HSE06": 0.42}], "agreement": {"margin": 0.03, "all methods": {"on_each_member's_sign": {"agree": 2, "disagree": 0, "too_close_to_tell": 1}, "on_each_pair's_order": {"agree": 2, "disagree": 0, "too_close_to_tell": 1}}, "RPBE against r²SCAN+rVV10": {"on_each_member's_sign": {"agree": 2, "disagree": 0, "too_close_to_tell": 1}, "on_each_pair's_order": {"agree": 2, "disagree": 0, "too_close_to_tell": 1}, "mean_difference": 0.0133, "mean_absolute_difference_as_percent_of_the_mean_size": 4.5, "mean_absolute_difference_in_changes_between_members_as_percent_of_their_mean_size": 2.2}, "rev-vdW-DF2 against r²SCAN+rVV10": {"on_each_member's_sign": {"agree": 2, "disagree": 0, "too_close_to_tell": 1}, "on_each_pair's_order": {"agree": 2, "disagree": 0, "too_close_to_tell": 1}, "mean_difference": -0.02, "mean_absolute_difference_as_percent_of_the_mean_size": 6.7, "mean_absolute_difference_in_changes_between_members_as_percent_of_their_mean_size": 6.5}, "HSE06 against r²SCAN+rVV10": {"on_each_member's_sign": {"agree": 2, "disagree": 0, "too_close_to_tell": 1}, "on_each_pair's_order": {"agree": 2, "disagree": 0, "too_close_to_tell": 1}, "mean_difference": 0.0, "mean_absolute_difference_as_percent_of_the_mean_size": 2.2, "mean_absolute_difference_in_changes_between_members_as_percent_of_their_mean_size": 4.3}}}]}